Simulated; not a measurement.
{"film": "amorphous Ga–Zn oxide (Ga:Zn = 2:1)", "defect": "one added F", "series": "Added F atoms in amorphous Ga–Zn oxide (Ga:Zn = 2:1), from site to site", "method": "Plane-wave PAW DFT in our DFT code, at the one k-point (¼, ¼, ¼) and at the film's own fixed lattice. r²SCAN found the structures, with the middle of a smooth cutoff at 330 eV in the searches and then at 540 eV. HSE06, DD-PBE0 and HISS are single points at those structures, at 510 eV. DD-PBE0 has 1/ε∞ = 0.313 of exact exchange, by the film's calculated ε∞, and HISS is a double range-separated hybrid. An even number of electrons was relaxed without spin, and then tested for a lower magnetic state in r²SCAN, but not in the hybrids. \"HSE06, relaxed\" is no single point, but has each structure converged again in HSE06. At each charge DFT relaxed starting structures about the site. Where a first round of those gave a form of the wanted sort, with an even number of electrons, a learned potential proposed more. The lowest form of that sort was taken, which needn't be the lowest in the cell. Where hops were searched, it then settled, step by step, into any lower minimum that it reaches with its charge kept, either over less than 0.2 eV or, if that minimum is no hop away, by a way no higher than its lowest hop. The film wasn't annealed about it. Only the ion F⁻ was searched, between the film's atoms or in the place of an O that it pushes out. The first starts lay within about 3.5 Å of the chosen O, and were followed wherever they relaxed to. A hop moves the defect by over 1.5 Å, or changes which anions are bonded to each other. It keeps its charge all the way, and in r²SCAN has a barrier back of at least 0.15 eV. Ways on which the charge leaves for a band weren't aimed at, and don't count. A move of under 2.5 Å counts only if the ion both loses a metal and gains one. Changing places with an O was hardly searched. A hop may only cross the void that it's in, and leaving that can take several times as much, so the lowest doesn't show how mobile it is. A hop's barrier is r²SCAN's highest saddle over the start, with no zero-point energy or correction for images. Where it has several, those within 0.1 eV of that one were tested too, and some lower ones, as where its prefactor is large. Its rate adds the waiting time over any of them that lengthens the wait by a quarter or more in some method. An untested one may still be the slowest. A rate is along that one way, and counts no time in any minimum but the start. A hop's end may fall further. A single hop may be undone, so these aren't the activation energies of diffusion. Climbing-image nudged elastic bands (NEBs) ran towards the likeliest neighbouring minima. A saddle was sought at each hump, and any that converged was relaxed down both sides, until saddles, or NEBs with no hump, joined the two ends, or a few rounds had run. The lowest hops found are given, with each sort of end in turn. Rates are from harmonic transition-state theory with quantum modes and no thermal expansion, times Skodje and Truhlar's tunnelling factor for a parabolic barrier. A prefactor is one saddle's rate divided by exp(−barrier/kT), so it includes the zero-point energy, which the barrier leaves out. Every method's rate has r²SCAN's prefactor, in which any other mode within 15 cm⁻¹ of zero counts as 15. The modes are the whole cell's, at the lower cutoff. Structures and charges are r²SCAN's. A way that was still unjoined after a few rounds of NEBs was dropped, unless those put it under every joined hop, in which case more were run. In, Ga and Zn count as bonded to O, F or N within 2.65, 2.35 and 2.5 Å, and to Cl within 0.35 more. Two anions are bonded within 2.1 Å, or 2.3 with Cl. A metal's count of O leaves out an added O₂. Its bond to O is broken or made if it passes that length by 0.15 Å on both sides.", "film's_making": "The film is modelled by 8 cubic, periodic and stoichiometric cells of 168 atoms, with no surface and no hydrogen of their own. A learned potential cooled each from a melt, at 10 K/ps from 1,900 to 700 K, at no pressure. r²SCAN relaxed the cells to zero pressure, though a cube keeps a shear stress of about 1 GPa, and aged them: it put a vacancy (neutral, and +2) or a proton at each O, or a hydride beside each metal atom, relaxed, undid that and relaxed again, and kept any form that was over 0.04 eV lower with no O–O or metal–metal bond. A wider search can still find lower ones. A sputtered or ALD film isn't made so, and its structure may differ.", "known_errors": "At 14 sites of seven such defects in two compositions, r²SCAN's search was repeated with about twice the starts and paths. Two, of F and Cl in an O's place, found lower starts and hadn't ended. Of the others' 14 lowest barriers, eight stayed within 0.05 eV, and six fell, by 3 to 23%, so a lower hop is often missed. Converged again in cells four times as large, in r²SCAN at the lower cutoff, 13 barriers moved by 0.06 eV (root mean square; 4% of their mean), and one of them by about 20%. Another, which moves 26 atoms, didn't converge there. At the same structures, 94 r²SCAN barriers, none of them O₂'s, differed in VASP by 0.05 eV (root mean square; 4% of their mean), and the oxide ion's by 9%. Against the RPA at the same structures, 131 barriers of F, Cl, N₂ and the oxide ion differed by 8% in r²SCAN, 4% in HSE06, 5% in DD-PBE0 and 14% in HISS (root mean squares, over their mean of 1.3 eV). These defects' prefactors weren't tested, and nor was the harmonic approximation.", "lab_check": "We know of no measured barrier or rate that is surely this defect's, so these values are unchecked.", "cell": {"atoms": "Ga48 Zn24 O96", "side_Å": 12.9, "film's_density_g/cm³": 5.08}, "site": "cell 7, site 112, an O that was chosen at random, apart from its cell's others", "charges": [{"charge": "−1", "start": {"it_is": "a fluoride ion", "its_anions": [{"atom": "F", "its_metals_(and_how_many_O_each_has)": "Ga at 1.98 Å (4 O), Ga at 2.04 Å (5 O)", "Bader_charge_e": -0.81}]}, "search": "21 relaxations at neighbouring places, 30 NEBs and 23 saddles, some of which may be the same", "hops": [{"hop": "F moves to another place", "its_move_Å": 3.47, "its_metals": {"kept": "Ga", "lost": "Ga", "gained": "Zn"}, "saddles_on_the_way": 1, "film's_change": {"furthest_move": "F by 3.47 Å", "move_over_0.5_Å": "1 F, 2 Zn and 4 O", "bonds_broken": "1 Ga–O and 2 Zn–O", "bonds_made": "1 Zn–O"}, "saddle": {"its_unstable_mode_moves_most": "F", "its_anions": [{"atom": "F", "its_metals_(and_how_many_O_each_has)": "Ga at 1.93 Å (4 O), Zn at 2.24 Å (4 O)", "Bader_charge_e": -0.8}], "atoms_within_3.5_Å_of_the_moving_F_xyz": "F 0.00 0.00 0.00; Ga 1.62 1.04 0.17; Zn -1.68 -1.18 -0.92; O 1.18 1.40 -1.64; O 1.32 0.51 2.02; O -1.78 0.01 2.05; O -2.50 0.61 -0.95; O -0.41 -1.39 -2.37; Ga 0.53 0.11 -2.77; O -1.31 -2.52 0.44; Ga -2.58 1.15 0.77; Ga -0.26 0.69 2.96; Ga -1.74 -1.91 2.09", "imaginary_wavenumber_cm⁻¹": 55}, "end": {"it_is": "a fluoride ion", "its_anions": [{"atom": "F", "its_metals_(and_how_many_O_each_has)": "Ga at 1.92 Å (4 O), Zn at 2.14 Å (3 O)", "Bader_charge_e": -0.8}]}, "end_over_the_start_eV": {"r²SCAN": 0.28, "HSE06": 0.21, "DD-PBE0": 0.21, "HISS": 0.18, "HSE06, relaxed": 0.21}, "barrier_eV": {"r²SCAN": 0.62, "HSE06": 0.6, "DD-PBE0": 0.62, "HISS": 0.63, "HSE06, relaxed": 0.6}, "barrier's_range_across_methods": {"eV": 0.03, "percent_of_their_mean": 5}, "zero-point_change_eV": -0.02, "rates": {"100 °C": {"prefactor_THz": 38.0, "log10_of_the_rate_per_second": {"r²SCAN": 5.1, "HSE06": 5.5, "DD-PBE0": 5.2, "HISS": 5.1, "HSE06, relaxed": 5.5}, "range_in_decades": 0.4}, "250 °C": {"prefactor_THz": 38.0, "log10_of_the_rate_per_second": {"r²SCAN": 7.6, "HSE06": 7.8, "DD-PBE0": 7.6, "HISS": 7.5, "HSE06, relaxed": 7.8}, "range_in_decades": 0.3}, "400 °C": {"prefactor_THz": 38.0, "log10_of_the_rate_per_second": {"r²SCAN": 8.9, "HSE06": 9.1, "DD-PBE0": 8.9, "HISS": 8.9, "HSE06, relaxed": 9.1}, "range_in_decades": 0.2}}}, {"hop": "F moves to another place", "its_move_Å": 3.67, "its_metals": {"kept": "Ga", "lost": "Ga", "gained": "Ga"}, "saddles_on_the_way": 2, "film's_change": {"furthest_move": "F by 3.67 Å", "move_over_0.5_Å": "1 F, 6 O, 1 Zn and 1 Ga", "bonds_broken": "4 Ga–O", "bonds_made": "2 Zn–O"}, "saddle": {"its_unstable_mode_moves_most": "F", "its_anions": [{"atom": "F", "its_metals_(and_how_many_O_each_has)": "Ga at 1.86 Å (4 O), Ga at 2.28 Å (4 O), Zn at 2.42 Å (4 O)", "Bader_charge_e": -0.81}], "atoms_within_3.5_Å_of_the_moving_F_xyz": "F 0.00 0.00 0.00; Ga -1.48 1.07 0.36; Ga 1.61 1.51 0.57; O 1.14 -1.84 -1.02; Zn 1.32 -0.05 -2.03; O -0.08 2.11 1.22; Ga 1.75 -1.66 0.71; O -2.06 0.54 -1.43; O 2.12 0.03 1.61; O -2.29 -0.04 1.63; O 2.22 1.34 -1.11; Ga -2.44 -1.25 -1.78; O -2.41 -2.27 -0.27", "imaginary_wavenumber_cm⁻¹": 77}, "end": {"it_is": "a fluoride ion", "its_anions": [{"atom": "F", "its_metals_(and_how_many_O_each_has)": "Ga at 1.99 Å (4 O), Ga at 2.03 Å (4 O)", "Bader_charge_e": -0.8}]}, "end_over_the_start_eV": {"r²SCAN": 1.2, "HSE06": 1.2, "DD-PBE0": 1.29, "HISS": 1.42, "HSE06, relaxed": 1.19}, "barrier_eV": {"r²SCAN": 1.48, "HSE06": 1.49, "DD-PBE0": 1.56, "HISS": 1.67, "HSE06, relaxed": 1.49}, "barrier's_range_across_methods": {"eV": 0.19, "percent_of_their_mean": 13}, "zero-point_change_eV": -0.06, "rates": {"100 °C": {"prefactor_THz": 57.0, "log10_of_the_rate_per_second": {"r²SCAN": -6.2, "HSE06": -6.3, "DD-PBE0": -7.3, "HISS": -8.9, "HSE06, relaxed": -6.4}, "range_in_decades": 2.6}, "250 °C": {"prefactor_THz": 45.0, "log10_of_the_rate_per_second": {"r²SCAN": -0.6, "HSE06": -0.7, "DD-PBE0": -1.4, "HISS": -2.5, "HSE06, relaxed": -0.7}, "range_in_decades": 1.9}, "400 °C": {"prefactor_THz": 41.0, "log10_of_the_rate_per_second": {"r²SCAN": 2.5, "HSE06": 2.5, "DD-PBE0": 1.9, "HISS": 1.1, "HSE06, relaxed": 2.5}, "range_in_decades": 1.4}}}], "barriers_of_the_other_hops_that_were_found,_in_r²SCAN_at_the_lower_cutoff_eV": [1.49, 2.14], "notes": ["r²SCAN's search also met a minimum 0.25 eV under the start, with the defect 5.5 Å away and 2 of the atoms moved by over 0.5 Å."]}], "note_on_the_runs": "A run of rough relaxations has up to four, with the time of all and the steps of the longest.", "run_times": ["rough r²SCAN relaxations of a search, in our DFT code, 6 runs (169 atoms): 123 to 722 s each on 4 vCPUs (AMD EPYC, Intel Xeon).", "rough r²SCAN bands, with their saddles and descents, in our DFT code, 30 runs (169 atoms): 302 to 3,718 s each on 4 vCPUs (AMD EPYC, AMD EPYC 9755, Intel Xeon).", "r²SCAN saddle search and single point, in our DFT code, 2 runs (169 atoms): 226 to 1,103 s each on 8 vCPUs (AMD EPYC, Intel Xeon).", "single points in HSE06, DD-PBE0, HISS, with the search for lower states, in our DFT code, 4 runs (169 atoms): 37 to 41 s each on one H100.", "HSE06 saddle search and single point, in our DFT code, 2 runs (169 atoms): 28 to 35 s each on one H100.", "r²SCAN relaxation and single point, in our DFT code, 2 runs (169 atoms): 250 to 839 s each on 8 vCPUs (Intel Xeon).", "HSE06 relaxation and single point, in our DFT code, 2 runs (169 atoms): 21 s each on one H100.", "the whole cell's rough r²SCAN force constants, by finite differences, in our DFT code, 3 runs (169 atoms): 198 to 201 s each on one H100."]}